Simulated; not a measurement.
{"formula": "Zr2In9", "space_group": "P-3m1", "property": "plasma frequency and Fermi velocity", "method": {"name": "r²SCAN", "program": "The DFT code and BoltzTraP2 26.3.1", "known_error": "In our tests on 28 metals, its plasma frequencies missed the measured ones by 13% in the median and were mostly too high, most of all in the magnets Fe and FeSn, at 1.7 and 2.6 times the measured."}, "notes": ["BoltzTraP2 interpolated the bands from 606 irreducible k-points. The sums over the Fermi surface are at 300 K, without spin–orbit coupling. The plasma frequency is Drude's, unscreened. All electrons are taken to have one mean free path λ, which isn't calculated. Correlations that make electrons heavier are left out."], "values": {"plasma_frequency_eV": 4.33, "rms_fermi_velocity_1e5_m_per_s": 5.8, "resistivity_times_mean_free_path_1e-16_ohm_m2": 17.5, "lowest_plasma_frequency_eV": 4.32, "highest_plasma_frequency_eV": 4.35, "resistivity_times_mean_free_path_along_best_axis_1e-16_ohm_m2": 16.8, "resistivity_times_mean_free_path_along_worst_axis_1e-16_ohm_m2": 19.3}, "structure": {"cell": {"a": 6.251, "c": 7.83}, "sites": [["Zr", "2d", "1/3", "2/3", 0.3223], ["In", "3e", 0.5, 0, 0], ["In", "6i", 0.1641, 0.8359, 0.6712]], "relaxed_in": "r²SCAN", "starting_structure": "a guess, made by putting other elements into another crystal's structure, and relaxing or resizing it with learned potentials"}, "ground_state": {"method": "r²SCAN", "program": "dft", "energy_above_hull_meV_per_atom": 24, "magnetic_order": "none"}, "notes_on_the_results": {"notes": ["The plasma frequency is 4.32 eV in the ab plane and 4.35 along c, with a root mean square of 4.33. On their own k-mesh, these sums have 0.51 states per eV and atom at the Fermi level.", "The resistivity times λ is 16.8 × 10⁻¹⁶ Ω m² in the ab plane and 19.3 along c, with a harmonic mean of 17.5."]}, "run_times": {"this_property": ["r²SCAN single point with band energies (11 atoms, 240 k-points, bands at 38 k-points): 18 s on 4 vCPUs (AMD EPYC).", "r²SCAN single point with band energies, 6 runs (11 atoms, 240 k-points): from 11 s (bands at 101 k-points) to 29 s (bands at 320 k-points) on 16 vCPUs (AMD EPYC), summing to 2.3 min.", "BoltzTraP2, band interpolation and Boltzmann transport, 4 runs (11 atoms, 5 bands): from 7 s (38 irreducible k-points) to 14 s (231 irreducible k-points) on 4 vCPUs (AMD EPYC), summing to 39 s.", "Together these used 40 vCPU-minutes."]}}